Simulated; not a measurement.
{"property": "local vibrational modes of a defect", "host": "zinc-blende InP", "formula": "InP", "defect": "Mg on a site of In paired with O on a site of P", "symbol": "Mg_In–O_P", "charge": "0", "space_group_of_the_host": "F-43m", "series": ["Local modes of O on a site of P paired with another defect, in zinc-blende InP", "Local modes of Mg_In–O_P in zinc-blende InP, by charge", "Local modes of Mg_In–O_P(0) across hosts"], "method": "Every value is calculated by DFT, and not measured, in the plane-wave PAW program VASP 6.6.1, and is in the meta-GGA r²SCAN unless it's under another method's name. The cell has 64 sites, on the lattice of r²SCAN in our DFT code, with a shifted 2×2×2 k-mesh, a cutoff of 500 eV and the PAW files In_d, Mg, O_GW_new and P_GW. Each run began with a rough one in PBEsol. The form and spin that it starts from were the lowest at this charge in HSE06, in a search of many sites, shapes and spins in our DFT code, on an earlier build, in which this charge is stable for some Fermi levels. That leaves out states whose carrier spreads into the host's bands. Such a search misses a lower form in about 4% of cases. r²SCAN relaxed that start, and moved each light atom (O#2 and Mg#1) by ±0.02 Å along three axes. The other force constants began as the perfect supercell's in r²SCAN, with guessed springs for new bonds. Those that a local mode needs were then calculated, by further moves along it, until at least 95% of it lay along calculated moves. That analysis is by our own code. To compare methods, r²SCAN, the screened hybrid HSE06 and the GGAs PBEsol and RPBE were each set to relax the defect in a cell of 64 sites with one k-point, and to move it there along the highest of those modes, up to three (only the highest of a degenerate set), allowing for a small change in their shape. All keep that one lattice. Each method's own would change its values. There is no dispersion term, spin–orbit coupling, temperature or zero-point expansion of the lattice.", "lab_check": "For modes of heavier atoms, r²SCAN passed a check against 45 measured lines in semiconductors, with none in an oxide. It found no mode for one. Its harmonic values of the rest were 2.0% off on average and 9% at worst, and its changes between defects in one host were 8% off, with the right sign in 269 of the 270 that were over 3%. HSE06 was about 2% off, and PBEsol and RPBE 3 to 4% too low. Over both H and heavier atoms, 45 isotope shifts were 4.6% off. Most of the measured lines were read in abstracts, reviews and tables, and no mode in a gap of the host's bands was among them.", "known_error": "No larger cell was tried in this host. In silicon, a cell of this size with this k-mesh mostly gave wavenumbers up to 3% lower than one of 216 sites, and another structure for H beside Pt or Ag. Harder PAW files at 950 eV changed 115 defects' modes by 0.5% on average and 7% at most. Moving every atom changed three defects' by at most 0.2%. A mode near a band's edge can count as local in one cell and not in another, and one can be missed if it's weakly localised, above all in a gap, or if it lies mostly on a displaced neighbour. Under 1,000 cm⁻¹ HSE06's values, which come from its forces, are now and then rough. ", "definitions": "A local mode here lies outside the perfect crystal's phonon bands (over 1% above their top, or in a gap and 2.5% clear of them), and has at least 30% of its kinetic energy on the light atoms and their neighbours. The defect's other atoms may have modes of their own, which are given apart, and only where they were calculated and lie over 2% above the bands. The point group is that of the atoms within about 3 Å of the defect, to 0.05 Å. Modes that it makes degenerate are given as one, at their mean, since the cell's shape and its k-points can split them, and can lower the point group too. Wavenumbers are harmonic unless they're called anharmonic, and are for each element's commonest isotope. Whether a mode shows in infrared absorption or Raman scattering isn't calculated. A light atom's force constants and own wavenumbers are with every other atom held, along its three principal axes, and aren't lines of a spectrum. Its quartiles are those of the wavenumbers among which its kinetic energy along that axis is shared once all atoms move. Inside the host's bands these are rough, since they rest mostly on the perfect crystal's force constants, and are no sharp lines. A small v is a vacancy.", "structure_in_r²SCAN": {"shape": "One Mg lies 0.47 Å from a 4-fold site of In, with 1 O at 2.11 Å and 3 P at 2.60 Å. One O lies on a 4-fold site of P, with 1 Mg at 2.11 Å and 3 In at 2.37 Å. Those two atoms are 2.11 Å apart.", "point_group": "C3v", "atoms_Å": {"Mg#1": "0.000 0.000 0.000", "O#2": "-1.217 -1.218 1.217", "In#3": "0.164 -2.577 2.576", "In#4": "-2.577 -2.577 -0.164", "In#5": "-2.577 0.164 2.577", "P#6": "1.645 1.645 1.154", "P#7": "-1.155 1.645 -1.645", "P#8": "1.645 -1.154 -1.645", "In#9": "3.202 -2.647 -0.320", "In#10": "3.202 0.321 2.647", "P#11": "1.703 -4.101 1.183", "P#12": "-1.183 -4.101 -1.703", "P#13": "1.702 -1.181 4.100"}, "largest_force_left_eV/Å": 0.004}, "electrons_in_r²SCAN": {"net_spin_μB": 0, "least_gap_within_one_spin_at_the_k_point_eV": 1.26, "energies_of_other_net_spins_above_it_unrelaxed_with_64_sites_and_one_k_point_eV": {"2 μB": 1.38}}, "top_of_the_host's_phonon_bands_in_r²SCAN": "341 cm⁻¹, from the force constants of a perfect cell of 216 sites. Those lack the long-range field of the longest longitudinal optical waves, which may lie higher, or in a gap. Without that field a gap among the optical bands can also close, and a mode in it then isn't listed.", "local_modes": [{"r²SCAN_wavenumber_cm⁻¹": 358, "degeneracy": 1, "lies": "5% above the host's phonon bands, but so near them that the longest longitudinal optical waves, which the cell lacks, may reach it", "motion": "It's shared by Mg#1 and O#2.", "shares_of_its_kinetic_energy": {"O#2": 0.62, "Mg#1": 0.19}, "moves_for_a_longest_of_1": {"Mg#1": "0.25 0.27 -0.26", "O#2": "-0.57 -0.60 0.56", "P#6": "-0.03 -0.04 -0.05", "P#7": "0.05 -0.04 0.04", "P#8": "-0.04 0.04 0.05"}, "changes_of_bonds_with_those_moves": {"Mg#1–O#2": 1.45, "O#2–In#3": -0.32, "O#2–In#4": -0.34, "O#2–In#5": -0.3, "Mg#1–P#8": -0.27, "Mg#1–P#6": -0.28, "Mg#1–P#7": -0.3}, "direction_of_O#2's_move": "2° from a ⟨111⟩ direction", "isotopes_in_r²SCAN": [{"change": "¹⁸O in place of ¹⁶O at O#2", "wavenumber_cm⁻¹": 347, "shift_cm⁻¹": -10.6}, {"change": "²⁶Mg in place of ²⁴Mg at Mg#1", "wavenumber_cm⁻¹": 355, "shift_cm⁻¹": -2.4}], "by_method_with_64_sites_and_one_k_point_cm⁻¹": {"r²SCAN": 359, "HSE06": 358, "PBEsol": 355, "RPBE": 373}, "methods'_range_as_%_of_their_mean": 4.8}, {"r²SCAN_wavenumber_cm⁻¹": 257, "degeneracy": 2, "split_in_this_cell_into_cm⁻¹": [258, 256], "lies": "in the gap between the host's phonon bands, from 179 to 295 cm⁻¹", "shares_of_its_kinetic_energy": {"O#2": 0.51, "P#11": 0.04, "P#13": 0.04, "P#8": 0.03, "P#12": 0.03, "P#6": 0.03, "P#7": 0.03, "Mg#1": 0.02}, "isotopes_in_r²SCAN": [{"change": "¹⁸O in place of ¹⁶O at O#2", "wavenumber_cm⁻¹": 249, "shift_cm⁻¹": -8.1}, {"change": "²⁶Mg in place of ²⁴Mg at Mg#1", "wavenumber_cm⁻¹": 257, "shift_cm⁻¹": -0.2}], "by_method_with_64_sites_and_one_k_point_cm⁻¹": {"r²SCAN": 268, "HSE06": 270, "PBEsol": 253, "RPBE": 262}, "methods'_range_as_%_of_their_mean": 6.3}, {"r²SCAN_wavenumber_cm⁻¹": 214, "degeneracy": 1, "lies": "in the gap between the host's phonon bands, from 179 to 295 cm⁻¹", "motion": "It's shared by Mg#1 and O#2.", "shares_of_its_kinetic_energy": {"Mg#1": 0.45, "O#2": 0.09, "P#7": 0.06, "P#6": 0.06, "P#8": 0.05, "In#3": 0.03, "In#4": 0.03, "In#5": 0.03}, "moves_for_a_longest_of_1": {"Mg#1": "0.57 0.60 -0.57", "O#2": "0.31 0.32 -0.32", "In#3": "0.02 -0.09 0.09", "In#4": "-0.09 -0.08 -0.02", "In#5": "-0.08 0.02 0.09", "P#6": "0.21 0.22 0.07", "P#7": "-0.08 0.22 -0.22", "P#8": "0.20 -0.08 -0.20", "In#9": "-0.03 0.03 -0.04", "In#10": "-0.04 0.04 -0.03"}, "changes_of_bonds_with_those_moves": {"Mg#1–O#2": 0.45, "O#2–In#3": 0.3, "O#2–In#4": 0.29, "O#2–In#5": 0.28, "Mg#1–P#8": -0.16, "Mg#1–P#6": -0.18, "Mg#1–P#7": -0.17}, "direction_of_Mg#1's_move": "2° from a ⟨111⟩ direction", "isotopes_in_r²SCAN": [{"change": "¹⁸O in place of ¹⁶O at O#2", "wavenumber_cm⁻¹": 213, "shift_cm⁻¹": -1.3}, {"change": "²⁶Mg in place of ²⁴Mg at Mg#1", "wavenumber_cm⁻¹": 210, "shift_cm⁻¹": -3.9}], "by_method_with_64_sites_and_one_k_point_cm⁻¹": {"r²SCAN": 216, "HSE06": 214, "PBEsol": 206, "RPBE": 212}, "methods'_range_as_%_of_their_mean": 4.9}, {"r²SCAN_wavenumber_cm⁻¹": 202, "degeneracy": 2, "split_in_this_cell_into_cm⁻¹": [202, 201], "lies": "in the gap between the host's phonon bands, from 179 to 295 cm⁻¹", "shares_of_its_kinetic_energy": {"Mg#1": 0.39, "O#2": 0.11, "P#8": 0.04, "P#7": 0.04, "P#6": 0.04, "In#9": 0.03, "In#10": 0.03}, "isotopes_in_r²SCAN": [{"change": "¹⁸O in place of ¹⁶O at O#2", "wavenumber_cm⁻¹": 200, "shift_cm⁻¹": -1.5}, {"change": "²⁶Mg in place of ²⁴Mg at Mg#1", "wavenumber_cm⁻¹": 199, "shift_cm⁻¹": -3.1}]}], "light_atoms_in_r²SCAN": [{"atom": "O#2", "neighbours_Å": {"Mg#1": 2.108, "In#3": 2.367, "In#4": 2.368, "In#5": 2.368}, "principal_axes": [{"axis": "-0.58 -0.59 0.56", "force_constant_eV/Å²": 6.38, "own_wavenumber_cm⁻¹": 329, "quartiles_cm⁻¹": [310, 360, 360]}, {"axis": "-0.81 0.51 -0.30", "force_constant_eV/Å²": 4.22, "own_wavenumber_cm⁻¹": 268, "quartiles_cm⁻¹": [260, 260, 290]}, {"axis": "0.11 0.62 0.77", "force_constant_eV/Å²": 4.1, "own_wavenumber_cm⁻¹": 264, "quartiles_cm⁻¹": [260, 260, 290]}]}, {"atom": "Mg#1", "neighbours_Å": {"O#2": 2.108, "P#8": 2.597, "P#6": 2.597, "P#7": 2.597}, "principal_axes": [{"axis": "-0.52 -0.60 0.61", "force_constant_eV/Å²": 5.97, "own_wavenumber_cm⁻¹": 260, "quartiles_cm⁻¹": [210, 210, 320]}, {"axis": "-0.27 0.79 0.54", "force_constant_eV/Å²": 5.36, "own_wavenumber_cm⁻¹": 247, "quartiles_cm⁻¹": [200, 200, 310]}, {"axis": "-0.81 0.12 -0.58", "force_constant_eV/Å²": 5.35, "own_wavenumber_cm⁻¹": 246, "quartiles_cm⁻¹": [200, 200, 310]}]}], "bonds_by_method_with_64_sites_and_one_k_point_Å": {"Mg#1–O#2": {"r²SCAN": 2.107, "HSE06": 2.116, "PBEsol": 2.106, "RPBE": 2.102}}, "host_crystal": {"primitive_cell_Å": ["2.9534 -2.9534 0.0000", "-2.9534 0.0000 -2.9533", "2.9534 2.9534 0.0000"], "supercell_matrices": {"64 sites": [[-2, -4, -2], [-2, 0, 2], [-2, 0, -2]]}}, "run_times": ["r²SCAN relaxation, force constants and local modes, in VASP, in the small cell, on a 2×2×2 k-mesh (64 atoms): 8,435 s on 32 vCPUs (AMD EPYC).", "r²SCAN relaxation and displacements, in VASP, in the small cell (64 atoms): 1,308 s on 16 vCPUs (AMD EPYC).", "HSE06 relaxation and displacements, in VASP, in the small cell (64 atoms): 2,680 s on 32 vCPUs (AMD EPYC).", "PBEsol relaxation and displacements, in VASP, in the small cell (64 atoms): 670 s on 16 vCPUs (Intel Xeon).", "RPBE relaxation and displacements, in VASP, in the small cell (64 atoms): 589 s on 16 vCPUs (AMD EPYC).", "r²SCAN single point at another spin, in VASP, in the small cell (64 atoms): 320 s on 16 vCPUs (AMD EPYC)."]}